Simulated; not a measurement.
{"material": "Aea2 Si₂CN₄(100) on Pnna GeAsSe(001)", "family": "junctions of semiconductors and insulators", "design": {"substrate": "GeAsSe", "film": "Si2CN4", "fit": 1}, "method": "One abrupt interface between two stoichiometric slabs in vacuum, at 0 K, with the film strained to the substrate. Indices are on the axes of each space group's standard setting. Each crystal was relaxed beforehand in r²SCAN+rVV10 in VASP. The learned potential PET-MAD ranked its faces and endings, and with D3 chose the arrangement, and but for magnetic metals and some other magnets set the film's thinning and inner displacements and each slab's far face, which DFT holds as they are. r²SCAN+rVV10 in our DFT code (PAW, 480 eV, dipole correction) relaxed up to 6 Å on each side of the interface, and the same atoms of each slab alone, for up to three pairs of endings. The values are those of the pair with the highest work of separation less the cost of its two cuts, which is the potential's less what the bare slabs gain in DFT. Band edges are those of the unstrained bulk crystals in HSE06, plus any spin–orbit shift from r²SCAN in VASP, lined up by the atoms' potentials in each slab's middle, and followed to the interface along any field there.", "check_against_measurements": {"summary": "The valence offsets were compared with published measurements on 103 pairs, whatever face was measured, and the conduction offsets on 40, many of them derived from measured gaps. They were 0.91 and 0.93 eV off (root mean square). Half of the valence offsets were within 0.38 eV, but 19 missed by over 1 eV, and the worst by 3.9 eV. Sorted afterwards, those with a face that is said to be made neutral by a partly filled plane, or with a warning of a field, did no better than predicting no change, and those with a gap of over 6 eV were about 1.2 eV off. The work and the dipole are unchecked. About a fifth of the library was added after this comparison: most of its magnets, ordered alloys and semimetals, every crystal of over 24 atoms, and those with Pr, Nd or a noble gas.", "properties": {"valence offset": {"bar": "missed, with a mean error in a change of 0.92 eV, against a bar of 0.35 and 1.76 for predicting no change", "least_change_taken_as_resolved": "0.95 eV"}, "conduction offset": {"bar": "missed, with a mean error in a change of 0.70 eV, against a bar of 0.35 and 1.42 for predicting no change", "least_change_taken_as_resolved": "0.95 eV"}}}, "known_limit": "Our DFT code often warns that a k-mesh, which is shifted off Γ, lacks the crystal's symmetry. For 107 bulk crystals with that warning, the HSE06 gaps were within 0.1 eV of VASP's. Its effect on the slabs is untested.", "warnings": ["Nothing tests how far the two crystals would react in time, or whether this interface could be grown. Other faces, endings or oxygen contents can give very different values."], "caution": "Some of these results are doubtful; see the notes after them.", "substrate": {"formula": "GeAsSe", "space_group": "Pnna", "lattice_lengths_A": [5.091, 10.189, 11.843], "face": "(001)", "cells_in_the_ending": 1, "outer_planes_before_relaxing": "As₂Se₂, Ge₃ at 1.6 Å, Ge at 1.8 Å", "on_the_relaxed_bare_face": "each element's outermost atom lies at a depth of 0.0 Å for Se, 0.3 Å for As and 1.5 Å for Ge", "hse06_gap_eV": 2.28, "r2scan_rvv10_gap_without_spin_orbit_coupling_eV": 1.83, "spin_orbit_coupling_included": true, "bare_ionisation_energy_eV": 6.04, "bare_electron_affinity_eV": 3.76}, "film": {"formula": "Si2CN4", "space_group": "Aea2", "lattice_lengths_A": [5.447, 13.937, 4.835], "face": "(100)", "cells_in_the_ending": 1, "outer_planes_before_relaxing": "SiN, CN₂ at 0.7 Å, SiN at 1.3 Å, SiN at 2.8 Å", "on_the_relaxed_bare_face": "each element's outermost atom lies at a depth of 0.0 Å for N, 0.6 Å for Si and 0.7 Å for C", "note": "The lattice lengths are the unstrained crystal's, and the bare levels the strained film's.", "hse06_gap_eV": 5.77, "r2scan_rvv10_gap_without_spin_orbit_coupling_eV": 4.9, "spin_orbit_coupling_included": false, "bare_ionisation_energy_eV": 7.82, "bare_electron_affinity_eV": 2.05}, "fit": "3 cells of Si₂CN₄(100) on 2 of GeAsSe(001), with [013] along [100], in 103.7 Å² and 243 atoms; the film is strained by +3.4% and −0.7% in the plane and −1.7% along its normal", "values": {"valence_offset_eV": -1.42, "conduction_offset_eV": 2.07, "work_of_separation_J_per_m2": 0.28, "shortest_distance_across_A": 1.87, "interface_dipole_eV": 0.36, "alignment": "straddling (type I), with the lower conduction edge in GeAsSe and the higher valence edge in GeAsSe"}, "standard_errors": {}, "definitions": {"valence_offset_eV": "The film's valence edge less the substrate's.", "conduction_offset_eV": "The film's conduction edge less the substrate's.", "work_of_separation_J_per_m2": "The energy to part the interface into two relaxed slabs, with the film still strained.", "shortest_distance_across_A": "The shortest distance between an atom of the substrate and one of the film.", "interface_dipole_eV": "How far joining raises the film's levels against the substrate's, from where a common vacuum level puts them."}, "search": ["the learned potential PET-MAD, with D3's dispersion, relaxed 30 placings, and has a work of separation of 0.34 J/m² for this one", "GeAsSe ends, before relaxing and in one cell of its face, in As₂Se₂, Ge₃ at 1.6 Å, Ge at 1.8 Å", "Si₂CN₄ ends, before relaxing and in one cell of its face, in SiN, CN₂ at 0.7 Å, SiN at 1.3 Å, SiN at 2.8 Å"], "other_endings": [], "bonding": "shortest distance across 1.87 Å (N–As, the film's atom first); contacts within 1.17 times their covalent radii and 0.7 Å of both atoms' shortest: N–As 1.9 per nm² at 1.87–1.96 Å, Si–Se 1.9 per nm² at 2.28–2.39 Å, Si–As 1.0 per nm² at 2.51 Å", "structure": {"cell_A": [[10.182, 0.0, 0.0], [0.0, 10.189, 0.0], [0.0, 0.0, 53.76]], "symbols": "Se Se As As Ge Ge Ge Ge As As Se Se Se Se As As Ge Ge Ge Ge As As Se Se Se Se As As Ge Ge Ge Ge As As Se Se Se Se As As Ge Ge Ge Ge As As Se Se Se Se As As Ge Ge Ge Ge As As Se Se Se Se As As Ge Ge Ge Ge As As Se Se Se Se As As Ge Ge Ge Ge As As Se Se Se Se As As Ge Ge Ge Ge As As Se Se N Si N C N Si N N Si N C N Si N N Si N C N Si N N Si N C N Si N N Si N C N Si N N Si N C N Si N N Si N C N Si N N Si N C N Si N N Si N C N Si N N Si N C N Si N N Si N C N Si N N Si N C N Si N N Si N C N Si N N Si N C N Si N N Si N C N Si N N Si N C N Si N N Si N C N Si N N Si N C N Si N N Si N C N Si N N Si N C N Si N N Si N C N Si N", "substrate_atoms": 96, "positions_from_the_learned_potential_A": [[4.74, 1.58, 6.69], [2.9, 8.61, 6.69], [0.4, 5.96, 6.97], [2.15, 4.23, 6.97], [3.82, 10.19, 8.17], [1.52, 7.64, 8.37], [1.03, 2.56, 8.37], [3.82, 5.1, 8.57], [0.41, 9.31, 9.77], [2.15, 0.88, 9.77], [4.72, 3.49, 10.05], [2.92, 6.7, 10.05], [0.36, 6.69, 12.67], [2.18, 3.5, 12.67], [4.69, 0.87, 12.9], [2.95, 9.32, 12.9], [1.27, 5.09, 14.15], [3.6, 2.55, 14.33], [4.04, 7.64, 14.33], [1.27, 0.0, 14.51], [4.69, 4.22, 15.76], [2.95, 5.97, 15.76], [0.36, 8.6, 15.99], [2.18, 1.59, 15.99], [4.73, 1.59, 18.59], [2.91, 8.6, 18.59], [0.4, 5.97, 18.83], [2.15, 4.22, 18.83], [3.82, 0.0, 20.08], [1.5, 7.64, 20.25], [1.05, 2.55, 20.25], [3.82, 5.09, 20.43], [0.4, 9.32, 21.68], [2.15, 0.87, 21.68], [4.73, 3.5, 21.91], [2.91, 6.69, 21.91], [0.08, 5.98, 24.68], [2.76, 3.86, 24.7], [4.76, 0.89, 24.87], [2.94, 9.45, 24.45], [2.02, 5.71, 26.0], [3.64, 2.48, 26.41], [3.65, 7.57, 25.81], [1.19, 10.16, 26.01], [4.75, 3.89, 28.11], [2.55, 5.1, 28.46], [0.59, 8.41, 27.48], [1.89, 1.5, 27.67], [9.83, 1.58, 6.69], [7.99, 8.61, 6.69], [5.49, 5.96, 6.97], [7.24, 4.23, 6.97], [8.91, 10.19, 8.17], [6.61, 7.64, 8.37], [6.12, 2.56, 8.37], [8.91, 5.1, 8.57], [5.5, 9.31, 9.77], [7.24, 0.88, 9.77], [9.81, 3.49, 10.05], [8.02, 6.7, 10.05], [5.46, 6.69, 12.67], [7.27, 3.5, 12.67], [9.78, 0.87, 12.9], [8.04, 9.32, 12.9], [6.36, 5.09, 14.15], [8.69, 2.55, 14.33], [9.13, 7.64, 14.33], [6.36, 0.0, 14.51], [9.78, 4.22, 15.76], [8.04, 5.97, 15.76], [5.46, 8.6, 15.99], [7.27, 1.59, 15.99], [9.82, 1.59, 18.59], [8.0, 8.6, 18.59], [5.49, 5.97, 18.83], [7.24, 4.22, 18.83], [8.91, 0.0, 20.08], [6.59, 7.64, 20.25], [6.14, 2.55, 20.25], [8.91, 5.09, 20.43], [5.49, 9.32, 21.68], [7.24, 0.87, 21.68], [9.82, 3.5, 21.91], [8.0, 6.69, 21.91], [5.53, 6.67, 24.68], [7.03, 3.54, 24.79], [9.55, 0.84, 24.66], [7.96, 9.11, 24.75], [6.17, 5.11, 26.37], [8.59, 2.5, 26.23], [9.09, 7.42, 26.16], [6.28, 9.88, 26.39], [9.6, 4.22, 27.73], [7.9, 6.05, 27.83], [4.63, 8.54, 27.83], [7.16, 1.44, 27.83], [0.69, 5.34, 47.07], [1.38, 6.68, 46.49], [0.66, 8.19, 46.44], [9.89, 8.96, 46.39], [2.23, 2.98, 46.32], [0.93, 4.1, 45.98], [2.9, 6.55, 45.71], [1.27, 4.77, 44.38], [2.74, 5.67, 44.2], [4.07, 4.65, 43.88], [8.3, 7.18, 43.74], [9.18, 6.35, 43.6], [0.0, 5.0, 43.22], [2.5, 6.94, 43.04], [0.79, 5.25, 41.7], [1.69, 6.72, 41.52], [0.75, 8.13, 41.19], [9.99, 8.88, 41.04], [2.29, 2.87, 40.88], [1.01, 3.97, 40.54], [2.95, 6.47, 40.36], [1.25, 4.77, 39.03], [2.71, 5.67, 38.84], [4.0, 4.57, 38.51], [8.29, 7.18, 38.35], [9.23, 6.43, 38.2], [10.17, 5.02, 37.87], [2.49, 6.95, 37.69], [0.79, 5.25, 36.34], [1.69, 6.72, 36.17], [0.75, 8.13, 35.84], [9.99, 8.88, 35.69], [2.29, 2.87, 35.53], [1.01, 3.97, 35.19], [2.95, 6.47, 35.01], [1.25, 4.77, 33.67], [2.71, 5.67, 33.5], [4.03, 4.65, 33.09], [8.25, 7.17, 33.01], [9.1, 6.31, 32.92], [10.14, 5.02, 32.55], [2.48, 6.95, 32.35], [0.76, 5.31, 31.02], [1.63, 6.78, 30.88], [0.59, 8.11, 30.62], [9.93, 8.93, 30.4], [2.08, 2.75, 30.68], [1.05, 3.92, 30.05], [2.84, 6.57, 29.6], [7.47, 1.95, 47.07], [8.16, 3.29, 46.49], [7.45, 4.79, 46.44], [6.5, 5.56, 46.39], [9.02, 9.77, 46.32], [7.72, 0.7, 45.98], [9.69, 3.15, 45.71], [8.06, 1.38, 44.38], [9.52, 2.27, 44.2], [0.68, 1.25, 43.88], [4.91, 3.78, 43.74], [5.79, 2.96, 43.6], [6.79, 1.61, 43.22], [9.29, 3.54, 43.04], [7.58, 1.86, 41.7], [8.47, 3.32, 41.52], [7.54, 4.74, 41.19], [6.59, 5.49, 41.04], [9.08, 9.66, 40.88], [7.8, 0.57, 40.54], [9.74, 3.07, 40.36], [8.04, 1.38, 39.03], [9.5, 2.27, 38.84], [0.6, 1.18, 38.51], [4.9, 3.78, 38.35], [5.84, 3.04, 38.2], [6.78, 1.63, 37.87], [9.28, 3.55, 37.69], [7.58, 1.86, 36.34], [8.47, 3.32, 36.17], [7.54, 4.74, 35.84], [6.59, 5.49, 35.69], [9.08, 9.66, 35.53], [7.8, 0.57, 35.19], [9.74, 3.07, 35.01], [8.04, 1.38, 33.66], [9.5, 2.27, 33.49], [0.63, 1.22, 33.15], [4.89, 3.8, 32.99], [5.78, 2.99, 32.87], [6.76, 1.63, 32.52], [9.33, 3.51, 32.27], [7.58, 1.86, 30.95], [8.45, 3.34, 30.78], [7.33, 4.64, 30.6], [6.45, 5.45, 30.46], [9.13, 9.82, 30.17], [7.65, 0.43, 29.97], [9.65, 3.42, 29.49], [4.08, 8.74, 47.07], [4.77, 10.08, 46.49], [4.06, 1.4, 46.44], [3.1, 2.16, 46.39], [5.62, 6.37, 46.32], [4.32, 7.5, 45.98], [6.29, 9.94, 45.71], [4.66, 8.17, 44.38], [6.13, 9.07, 44.2], [7.47, 8.04, 43.88], [1.52, 0.39, 43.74], [2.39, 9.75, 43.6], [3.4, 8.4, 43.22], [5.9, 0.15, 43.04], [4.18, 8.65, 41.7], [5.08, 10.11, 41.52], [4.14, 1.34, 41.19], [3.2, 2.09, 41.04], [5.68, 6.26, 40.88], [4.41, 7.37, 40.54], [6.35, 9.86, 40.36], [4.65, 8.17, 39.03], [6.1, 9.06, 38.84], [7.39, 7.97, 38.51], [1.5, 0.39, 38.35], [2.44, 9.83, 38.2], [3.38, 8.42, 37.87], [5.89, 0.16, 37.69], [4.18, 8.65, 36.34], [5.08, 10.11, 36.17], [4.14, 1.34, 35.84], [3.2, 2.09, 35.69], [5.68, 6.26, 35.53], [4.41, 7.37, 35.19], [6.35, 9.86, 35.01], [4.66, 8.16, 33.66], [6.1, 9.08, 33.5], [7.43, 8.06, 33.09], [1.48, 0.37, 33.06], [2.37, 9.74, 32.95], [3.36, 8.41, 32.56], [5.81, 0.19, 32.39], [4.08, 8.66, 30.99], [5.06, 10.08, 30.85], [3.98, 1.24, 30.58], [3.04, 1.98, 30.62], [5.58, 6.28, 30.29], [4.36, 7.36, 29.89], [6.27, 9.77, 29.77]], "relaxed_positions_A": [[4.74, 1.58, 6.69], [2.9, 8.61, 6.69], [0.4, 5.96, 6.97], [2.15, 4.23, 6.97], [3.82, 10.19, 8.17], [1.52, 7.64, 8.37], [1.03, 2.56, 8.37], [3.82, 5.1, 8.57], [0.41, 9.31, 9.77], [2.15, 0.88, 9.77], [4.72, 3.49, 10.05], [2.92, 6.7, 10.05], [0.36, 6.69, 12.67], [2.18, 3.5, 12.67], [4.69, 0.87, 12.9], [2.95, 9.32, 12.9], [1.27, 5.09, 14.15], [3.6, 2.55, 14.33], [4.04, 7.64, 14.33], [1.27, 0.0, 14.51], [4.69, 4.22, 15.76], [2.95, 5.97, 15.76], [0.36, 8.6, 15.99], [2.18, 1.59, 15.99], [4.73, 1.59, 18.59], [2.91, 8.6, 18.59], [0.4, 5.97, 18.83], [2.15, 4.22, 18.83], [3.82, 0.0, 20.08], [1.5, 7.64, 20.25], [1.05, 2.55, 20.25], [3.82, 5.09, 20.43], [0.4, 9.32, 21.68], [2.15, 0.87, 21.68], [4.73, 3.5, 21.91], [2.91, 6.69, 21.91], [0.0, 5.97, 24.78], [2.62, 3.89, 24.7], [4.85, 1.04, 24.73], [3.09, 9.5, 24.49], [2.01, 5.79, 26.01], [3.75, 2.55, 26.31], [3.7, 7.59, 25.92], [1.34, 10.24, 26.02], [4.75, 3.98, 28.03], [2.44, 5.08, 28.45], [0.64, 8.49, 27.45], [2.09, 1.53, 27.67], [9.83, 1.58, 6.69], [7.99, 8.61, 6.69], [5.49, 5.96, 6.97], [7.24, 4.23, 6.97], [8.91, 10.19, 8.17], [6.61, 7.64, 8.37], [6.12, 2.56, 8.37], [8.91, 5.1, 8.57], [5.5, 9.31, 9.77], [7.24, 0.88, 9.77], [9.81, 3.49, 10.05], [8.02, 6.7, 10.05], [5.46, 6.69, 12.67], [7.27, 3.5, 12.67], [9.78, 0.87, 12.9], [8.04, 9.32, 12.9], [6.36, 5.09, 14.15], [8.69, 2.55, 14.33], [9.13, 7.64, 14.33], [6.36, 0.0, 14.51], [9.78, 4.22, 15.76], [8.04, 5.97, 15.76], [5.46, 8.6, 15.99], [7.27, 1.59, 15.99], [9.82, 1.59, 18.59], [8.0, 8.6, 18.59], [5.49, 5.97, 18.83], [7.24, 4.22, 18.83], [8.91, 0.0, 20.08], [6.59, 7.64, 20.25], [6.14, 2.55, 20.25], [8.91, 5.09, 20.43], [5.49, 9.32, 21.68], [7.24, 0.87, 21.68], [9.82, 3.5, 21.91], [8.0, 6.69, 21.91], [5.47, 6.66, 24.62], [7.1, 3.6, 24.85], [9.77, 1.01, 24.63], [8.2, 9.37, 24.57], [6.19, 5.22, 26.36], [8.75, 2.63, 26.28], [9.07, 7.62, 26.12], [6.36, 9.84, 26.23], [9.52, 4.46, 27.82], [7.82, 6.29, 27.86], [4.84, 8.21, 27.94], [7.25, 1.45, 27.74], [0.57, 5.31, 47.09], [1.26, 6.65, 46.51], [0.55, 8.15, 46.46], [9.77, 8.92, 46.41], [2.11, 2.94, 46.34], [0.81, 4.06, 46.01], [2.78, 6.51, 45.74], [1.15, 4.74, 44.4], [2.62, 5.63, 44.22], [3.96, 4.61, 43.9], [8.19, 7.14, 43.76], [9.06, 6.32, 43.62], [-0.11, 4.97, 43.24], [2.39, 6.9, 43.06], [0.67, 5.22, 41.72], [1.57, 6.68, 41.54], [0.63, 8.1, 41.22], [9.87, 8.85, 41.06], [2.17, 2.83, 40.9], [0.89, 3.93, 40.56], [2.84, 6.43, 40.38], [1.14, 4.74, 39.05], [2.59, 5.63, 38.87], [3.88, 4.54, 38.53], [8.17, 7.14, 38.37], [9.12, 6.4, 38.22], [10.05, 4.99, 37.89], [2.38, 6.91, 37.71], [0.67, 5.22, 36.36], [1.57, 6.68, 36.19], [0.63, 8.1, 35.86], [9.87, 8.85, 35.71], [2.17, 2.83, 35.55], [0.89, 3.93, 35.21], [2.84, 6.43, 35.03], [1.13, 4.73, 33.69], [2.59, 5.63, 33.52], [3.91, 4.6, 33.14], [8.14, 7.14, 33.06], [8.98, 6.27, 32.99], [10.02, 4.97, 32.57], [2.35, 6.91, 32.38], [0.63, 5.28, 31.06], [1.48, 6.75, 30.91], [0.45, 8.09, 30.68], [9.78, 8.91, 30.41], [1.92, 2.72, 30.71], [0.91, 3.9, 30.06], [2.65, 6.51, 29.64], [7.36, 1.91, 47.09], [8.05, 3.25, 46.51], [7.34, 4.76, 46.46], [6.38, 5.52, 46.41], [8.9, 9.73, 46.34], [7.6, 0.67, 46.01], [9.57, 3.12, 45.74], [7.94, 1.34, 44.4], [9.41, 2.24, 44.22], [0.56, 1.21, 43.9], [4.79, 3.75, 43.76], [5.67, 2.92, 43.62], [6.68, 1.57, 43.24], [9.18, 3.51, 43.06], [7.46, 1.82, 41.72], [8.36, 3.29, 41.54], [7.42, 4.7, 41.22], [6.48, 5.45, 41.06], [8.96, 9.62, 40.9], [7.68, 0.54, 40.56], [9.62, 3.03, 40.38], [7.92, 1.34, 39.05], [9.38, 2.23, 38.87], [0.48, 1.14, 38.53], [4.78, 3.75, 38.37], [5.72, 3.0, 38.22], [6.66, 1.59, 37.89], [9.16, 3.52, 37.71], [7.46, 1.82, 36.36], [8.36, 3.29, 36.19], [7.42, 4.7, 35.86], [6.48, 5.45, 35.71], [8.96, 9.62, 35.55], [7.68, 0.54, 35.21], [9.62, 3.03, 35.03], [7.92, 1.34, 33.68], [9.38, 2.23, 33.5], [0.51, 1.19, 33.18], [4.77, 3.76, 33.02], [5.67, 2.95, 32.89], [6.65, 1.58, 32.51], [9.2, 3.48, 32.29], [7.46, 1.84, 30.97], [8.31, 3.33, 30.79], [7.22, 4.64, 30.62], [6.28, 5.41, 30.56], [8.97, 9.77, 30.15], [7.52, 0.45, 29.89], [9.5, 3.45, 29.5], [3.96, 8.7, 47.09], [4.65, 10.04, 46.51], [3.94, 1.36, 46.46], [2.98, 2.13, 46.41], [5.5, 6.34, 46.34], [4.21, 7.46, 46.01], [6.18, 9.91, 45.74], [4.55, 8.13, 44.4], [6.01, 9.03, 44.22], [7.35, 8.01, 43.9], [1.4, 0.35, 43.76], [2.28, 9.71, 43.62], [3.28, 8.36, 43.24], [5.78, 0.11, 43.06], [4.07, 8.61, 41.72], [4.96, 10.08, 41.54], [4.02, 1.3, 41.22], [3.08, 2.05, 41.06], [5.57, 6.23, 40.9], [4.29, 7.33, 40.56], [6.23, 9.83, 40.38], [4.53, 8.13, 39.05], [5.99, 9.03, 38.87], [7.27, 7.93, 38.53], [1.38, 0.35, 38.37], [2.33, 9.79, 38.22], [3.26, 8.38, 37.89], [5.77, 0.12, 37.71], [4.07, 8.61, 36.36], [4.96, 10.08, 36.19], [4.02, 1.3, 35.86], [3.08, 2.05, 35.71], [5.57, 6.23, 35.55], [4.29, 7.33, 35.21], [6.23, 9.83, 35.03], [4.54, 8.12, 33.69], [5.98, 9.05, 33.51], [7.32, 8.03, 33.13], [1.36, 0.33, 33.1], [2.25, 9.7, 33.02], [3.24, 8.37, 32.58], [5.7, 0.14, 32.4], [3.94, 8.63, 31.02], [4.92, 10.05, 30.86], [3.83, 1.22, 30.68], [2.88, 1.96, 30.68], [5.35, 6.18, 30.51], [4.18, 7.3, 29.93], [6.12, 9.81, 29.75]], "largest_force_eV_per_A": 0.142}, "notes_on_the_results": {"warnings": ["The joined cell has rearranged, moving an atom of As in GeAsSe by 1.3 Å, and another search could end elsewhere."]}, "run_times": ["structure search with the learned potential PET-MAD and D3 (243 atoms): 747 s on 16 vCPUs (Intel Xeon).", "r²SCAN+rVV10 potentials and edges of a bulk crystal in our DFT code, 2 runs (14 to 24 atoms): 5 to 32 s each on 16 vCPUs (AMD EPYC, Intel Xeon).", "HSE06 band edges of a bulk crystal in our DFT code (24 atoms): 33 s on 60 vCPUs (Intel Xeon).", "HSE06 band edges of a bulk crystal in our DFT code (14 atoms): 16 s on 16 vCPUs (AMD EPYC).", "r²SCAN+rVV10 relaxation of a slab in our DFT code, 3 runs (96 to 243 atoms): 103 to 2,602 s each on 16 vCPUs (AMD EPYC, Intel Xeon).", "r²SCAN+rVV10 single point of a slab in our DFT code, 3 runs (96 to 243 atoms): 44 to 214 s each on 16 vCPUs (AMD EPYC)."]}